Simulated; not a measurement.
{"material": "P6₃/mmc Ti(0001) on Pnma YScO₃(100)", "family": "metals on semiconductors and insulators", "design": {"substrate": "YScO3", "film": "Ti", "fit": 1}, "method": "One abrupt interface between two stoichiometric slabs in vacuum, at 0 K, with the film strained to the substrate. Indices are on the axes of each space group's standard setting. Each crystal was relaxed beforehand in r²SCAN+rVV10 in VASP. The learned potential PET-MAD ranked its faces and endings, and with D3 chose the arrangement, and but for magnetic metals and some other magnets set the film's thinning and inner displacements and each slab's far face, which DFT holds as they are. r²SCAN+rVV10 in our DFT code (PAW, 480 eV, dipole correction) relaxed up to 6 Å on each side of the interface, and the same atoms of each slab alone, for up to three pairs of endings. The values are those of the pair with the highest work of separation less the cost of its two cuts, which is the potential's less what the bare slabs gain in DFT. Band edges are those of the unstrained bulk crystals in HSE06, plus any spin–orbit shift from r²SCAN in VASP, lined up by the atoms' potentials in each slab's middle, and followed to the interface along any field there.", "check_against_measurements": {"summary": "The barriers were compared with published measurements on 249 pairs, whatever face was measured and with a pair's two barriers related by its measured gap, and were 0.45 eV off for electrons and 0.53 for holes (root mean square), with the largest misses on wide gaps. Their differences between two substrates under one metal beat predicting none, though for electrons only narrowly without the gaps of over 5 eV, but those between two metals on one substrate didn't: they were 0.44 eV off against 0.38, though 70% of those measured at 0.2 eV or more had the right sign. The works were compared with those of 62 pairs, mostly from liquid drops on ceramics or glass and then raised by 28% (the median by which the solid metals' calculated surface energies exceed their liquids' measured surface tensions), and were 0.76 J/m² too high on average, most of all on nitrides, SiC and diamond, and their differences were worse than predicting none (1.04 against 0.54 J/m²). The dipole is unchecked. Where two metals' barriers were calculated to differ by 0.65 eV or more, the measured difference was typically a third of that, so a ranking of metals is the calculation's, and may not hold in real contacts. The 25 electron barriers that were calculated at 0.6 eV or less, with 1.5 eV or more for holes, were 0.5 eV too low on average. About a fifth of the library was added after this comparison: most of its magnets, ordered alloys and semimetals, every crystal of over 24 atoms, and those with Pr, Nd or a noble gas. Eleven electron barriers with those metals, seven of them Cr's, were then 0.77 eV off, or 0.43 without Cr on BN, which was 2.2 eV too low. Three more were stopped unfinished.", "properties": {"electron barrier": {"bar": "missed, with an error in a change of substrate of 0.63 eV, against a bar of 0.40 and 1.31 for predicting no change", "least_change_taken_as_resolved": "0.65 eV"}, "hole barrier": {"bar": "missed, with an error in a change of substrate of 0.80 eV, against a bar of 0.40 and 1.71 for predicting no change", "least_change_taken_as_resolved": "0.8 eV"}}, "failed": {"a barrier's change between two metals on one substrate": "an error of 0.44 eV, against a bar of 0.40 and 0.38 for predicting no change", "work of separation": "an error in a change of 1.04 J/m², against a bar of 0.45 and 0.54 for predicting no change"}}, "known_limit": "Against measurements of liquid metals on crystals with a gap, this method's works of separation did worse than predicting no change. They are those of ideal, clean faces, and can be many times the measured ones, above all on diamond, SiC and nitrides.", "warnings": ["Nothing tests whether the two crystals would react, or whether this interface could be grown. Other faces, endings or oxygen contents can give very different values."], "substrate": {"formula": "YScO3", "space_group": "Pnma", "lattice_lengths_A": [5.715, 7.888, 5.417], "face": "(100)", "cells_in_the_ending": 1, "outer_planes_before_relaxing": "O₂, YO at 0.8 Å, Sc₂ at 1.1 Å, YO at 1.4 Å", "hse06_gap_eV": 6.3, "r2scan_rvv10_gap_without_spin_orbit_coupling_eV": 5.03, "spin_orbit_coupling_included": true, "bare_ionisation_energy_eV": 7.09, "bare_electron_affinity_eV": 0.79}, "film": {"formula": "Ti", "space_group": "P6_3/mmc", "lattice_lengths_A": [2.93, 2.93, 4.638], "face": "(0001)", "cells_in_the_ending": 1, "outer_planes_before_relaxing": "Ti, Ti at 2.3 Å", "note": "The lattice lengths are the unstrained crystal's, and the bare levels the strained film's.", "bare_work_function_eV": 4.57}, "fit": "11 cells of Ti(0001) on 2 of YScO₃(100), with [5-4-10] along [010], in 85.5 Å² and 195 atoms; the film is strained by +5.0% and −0.4% in the plane and −1.9% along its normal", "values": {"electron_barrier_eV": 1.54, "hole_barrier_eV": 4.76, "work_of_separation_J_per_m2": 2.42, "shortest_distance_across_A": 1.9, "interface_dipole_eV": 2.24}, "standard_errors": {}, "definitions": {"electron_barrier_eV": "The substrate's conduction edge less the Fermi level.", "hole_barrier_eV": "The Fermi level less the substrate's valence edge.", "work_of_separation_J_per_m2": "The energy to part the interface into two relaxed slabs, with the film still strained.", "shortest_distance_across_A": "The shortest distance between an atom of the substrate and one of the film.", "interface_dipole_eV": "How far joining raises the film's levels against the substrate's, from where a common vacuum level puts them."}, "search": ["the learned potential PET-MAD, with D3's dispersion, relaxed 32 placings, and has a work of separation of 2.81 J/m² for this one", "YScO₃ ends, before relaxing and in one cell of its face, in O₂, YO at 0.8 Å, Sc₂ at 1.1 Å, YO at 1.4 Å", "Ti ends, before relaxing and in one cell of its face, in Ti, Ti at 2.3 Å"], "other_endings": [], "bonding": "shortest distance across 1.90 Å (Ti–O, the film's atom first); contacts within 1.17 times their covalent radii and 0.7 Å of both atoms' shortest: Ti–O 11.7 per nm² at 1.90–2.58 Å, Ti–Y 2.3 per nm² at 2.94–3.68 Å, Ti–Sc 3.5 per nm² at 2.99–3.20 Å", "structure": {"cell_A": [[0.0, 7.888, 0.0], [-10.834, 0.0, 0.0], [0.0, 0.0, 43.2]], "symbols": "O O Y O Sc Sc O Y O O O O Y O Sc Sc O Y O O O O Y O Sc Sc O Y O O O O Y O Sc Sc O Y O O O O Y O Sc Sc O Y O O O O Y O Sc Sc O Y O O O O Y O Sc Sc O Y O O O O Y O Sc Sc O Y O O O O Y O Sc Sc O Y O O O O Y O Sc Sc O Y O O O O Y O Sc Sc O Y O O O O Y O Sc Sc O Y O O O O Y O Sc Sc O Y O O O O Y O Sc Sc O Y O O Ti Ti Ti Ti Ti Ti Ti Ti Ti Ti Ti Ti Ti Ti Ti Ti Ti Ti Ti Ti Ti Ti Ti Ti Ti Ti Ti Ti Ti Ti Ti Ti Ti Ti Ti Ti Ti Ti Ti Ti Ti Ti Ti Ti Ti Ti Ti Ti Ti Ti Ti Ti Ti Ti Ti", "substrate_atoms": 140, "positions_from_the_learned_potential_A": [[-1.98, 3.81, 6.84], [-1.98, 0.14, 6.84], [-2.62, 5.92, 7.51], [-4.84, 1.97, 7.29], [-5.59, 0.12, 7.7], [-5.59, 3.83, 7.69], [-0.51, 5.92, 7.85], [-2.76, 1.98, 7.85], [-3.84, 4.49, 8.79], [-3.84, 7.35, 8.79], [-1.02, 3.44, 9.44], [-1.02, 0.51, 9.44], [-5.27, 5.92, 10.11], [-3.43, 1.97, 10.12], [-2.74, 0.02, 10.48], [-2.74, 3.92, 10.48], [-2.03, 5.92, 10.73], [-0.11, 1.97, 10.87], [-4.37, 4.48, 11.62], [-4.37, 7.35, 11.63], [-1.68, 3.41, 12.24], [-1.68, 0.53, 12.24], [-2.81, 5.92, 12.97], [-4.71, 1.97, 13.01], [-5.42, 0.0, 13.34], [-5.42, 3.94, 13.34], [-0.7, 5.92, 13.66], [-2.61, 1.97, 13.7], [-3.73, 4.48, 14.44], [-3.73, 7.36, 14.44], [-1.03, 3.41, 15.09], [-1.03, 0.53, 15.09], [-5.31, 5.92, 15.83], [-3.41, 1.97, 15.87], [-2.71, 0.0, 16.2], [-2.71, 3.94, 16.2], [-2.01, 5.92, 16.52], [-0.1, 1.97, 16.56], [-4.39, 4.48, 17.3], [-4.39, 7.36, 17.3], [-1.68, 3.41, 17.95], [-1.68, 0.53, 17.95], [-2.81, 5.92, 18.69], [-4.71, 1.97, 18.73], [-5.42, 0.0, 19.05], [-5.42, 3.94, 19.05], [-0.7, 5.92, 19.38], [-2.61, 1.97, 19.42], [-3.73, 4.48, 20.15], [-3.73, 7.36, 20.15], [-1.05, 3.4, 20.79], [-1.03, 0.54, 20.82], [-5.29, 5.9, 21.51], [-3.44, 1.96, 21.72], [-2.71, 7.88, 21.82], [-2.7, 3.95, 21.88], [-2.01, 5.9, 22.18], [-0.07, 1.99, 22.22], [-4.29, 4.55, 23.15], [-4.39, 7.39, 23.05], [-1.64, 3.3, 23.56], [-1.68, 0.3, 23.67], [-2.81, 6.12, 24.27], [-5.01, 1.97, 24.66], [-5.55, 7.77, 24.77], [-5.34, 4.04, 24.9], [-0.8, 5.82, 25.15], [-2.8, 1.85, 24.75], [-3.45, 4.89, 26.0], [-3.73, 7.78, 25.91], [-7.4, 3.81, 6.84], [-7.4, 0.14, 6.84], [-8.04, 5.92, 7.51], [-10.26, 1.97, 7.29], [-0.17, 0.12, 7.7], [-0.17, 3.83, 7.69], [-5.92, 5.92, 7.85], [-8.18, 1.98, 7.85], [-9.26, 4.49, 8.79], [-9.26, 7.35, 8.79], [-6.43, 3.44, 9.44], [-6.43, 0.51, 9.44], [-10.69, 5.92, 10.11], [-8.84, 1.97, 10.12], [-8.16, 0.02, 10.48], [-8.16, 3.92, 10.48], [-7.45, 5.92, 10.73], [-5.53, 1.97, 10.87], [-9.79, 4.48, 11.62], [-9.79, 7.35, 11.63], [-7.1, 3.41, 12.24], [-7.1, 0.53, 12.24], [-8.23, 5.92, 12.97], [-10.13, 1.97, 13.01], [0.0, 0.0, 13.34], [0.0, 3.94, 13.34], [-6.12, 5.92, 13.66], [-8.02, 1.97, 13.7], [-9.15, 4.48, 14.44], [-9.15, 7.36, 14.44], [-6.44, 3.41, 15.09], [-6.44, 0.53, 15.09], [-10.73, 5.92, 15.83], [-8.83, 1.97, 15.87], [-8.13, 0.0, 16.2], [-8.13, 3.94, 16.2], [-7.42, 5.92, 16.52], [-5.52, 1.97, 16.56], [-9.81, 4.48, 17.3], [-9.81, 7.36, 17.3], [-7.1, 3.41, 17.95], [-7.1, 0.53, 17.95], [-8.23, 5.92, 18.69], [-10.13, 1.97, 18.73], [0.0, 0.0, 19.05], [0.0, 3.94, 19.05], [-6.12, 5.92, 19.38], [-8.02, 1.97, 19.42], [-9.15, 4.48, 20.15], [-9.15, 7.36, 20.15], [-6.4, 3.43, 20.85], [-6.43, 0.53, 20.84], [-10.72, 5.91, 21.52], [-8.76, 1.97, 21.63], [-8.12, 7.86, 21.88], [-8.1, 3.96, 21.87], [-7.37, 5.92, 22.24], [-5.59, 1.97, 22.33], [-9.82, 4.43, 22.95], [-9.76, 7.26, 23.07], [-7.02, 3.55, 23.69], [-7.14, 0.5, 23.67], [-8.26, 5.86, 24.31], [-10.24, 1.9, 24.41], [-10.83, 7.82, 24.82], [-0.07, 3.91, 24.71], [-6.25, 5.9, 25.63], [-8.11, 2.09, 25.03], [-9.04, 4.26, 25.54], [-9.03, 7.26, 25.94], [-9.23, 4.8, 36.36], [-10.48, 5.93, 34.23], [-9.27, 4.84, 31.91], [-10.59, 5.92, 29.6], [-9.41, 4.56, 27.36], [-7.26, 6.95, 36.36], [-8.51, 0.2, 34.23], [-7.3, 6.99, 31.91], [-8.45, 0.06, 29.75], [-7.33, 7.18, 27.23], [-8.24, 1.93, 36.36], [-9.5, 3.06, 34.23], [-8.29, 1.97, 31.91], [-9.6, 3.1, 29.76], [-8.1, 1.95, 28.02], [-4.3, 6.23, 36.36], [-5.56, 7.37, 34.23], [-4.35, 6.27, 31.91], [-5.57, 7.44, 29.46], [-4.4, 6.29, 27.24], [-5.29, 1.22, 36.36], [-6.54, 2.35, 34.23], [-5.33, 1.25, 31.91], [-6.28, 2.34, 29.71], [-5.31, 1.55, 27.08], [-6.27, 4.08, 36.36], [-7.53, 5.22, 34.23], [-6.32, 4.12, 31.91], [-7.59, 5.24, 29.58], [-6.47, 4.2, 27.56], [-1.35, 5.52, 36.36], [-2.6, 6.65, 34.23], [-1.39, 5.56, 31.91], [-2.64, 6.57, 29.52], [-1.31, 5.48, 27.11], [-2.33, 0.5, 36.36], [-3.59, 1.63, 34.23], [-2.38, 0.54, 31.91], [-3.53, 1.55, 29.57], [-2.32, 0.38, 27.43], [-3.32, 3.37, 36.36], [-4.57, 4.5, 34.23], [-3.36, 3.4, 31.91], [-4.64, 4.61, 29.61], [-3.38, 3.52, 27.48], [-10.21, 7.67, 36.36], [-0.63, 0.91, 34.23], [-10.26, 7.71, 31.91], [-0.67, 0.94, 29.71], [-10.11, 7.74, 27.61], [-0.36, 2.65, 36.36], [-1.62, 3.78, 34.23], [-0.41, 2.69, 31.91], [-1.6, 3.82, 29.6], [-0.56, 2.5, 27.46]], "relaxed_positions_A": [[-1.98, 3.81, 6.84], [-1.98, 0.14, 6.84], [-2.62, 5.92, 7.51], [-4.84, 1.97, 7.29], [-5.59, 0.12, 7.7], [-5.59, 3.83, 7.69], [-0.51, 5.92, 7.85], [-2.76, 1.98, 7.85], [-3.84, 4.49, 8.79], [-3.84, 7.35, 8.79], [-1.02, 3.44, 9.44], [-1.02, 0.51, 9.44], [-5.27, 5.92, 10.11], [-3.43, 1.97, 10.12], [-2.74, 0.02, 10.48], [-2.74, 3.92, 10.48], [-2.03, 5.92, 10.73], [-0.11, 1.97, 10.87], [-4.37, 4.48, 11.62], [-4.37, 7.35, 11.63], [-1.68, 3.41, 12.24], [-1.68, 0.53, 12.24], [-2.81, 5.92, 12.97], [-4.71, 1.97, 13.01], [-5.42, 0.0, 13.34], [-5.42, 3.94, 13.34], [-0.7, 5.92, 13.66], [-2.61, 1.97, 13.7], [-3.73, 4.48, 14.44], [-3.73, 7.36, 14.44], [-1.03, 3.41, 15.09], [-1.03, 0.53, 15.09], [-5.31, 5.92, 15.83], [-3.41, 1.97, 15.87], [-2.71, 0.0, 16.2], [-2.71, 3.94, 16.2], [-2.01, 5.92, 16.52], [-0.1, 1.97, 16.56], [-4.39, 4.48, 17.3], [-4.39, 7.36, 17.3], [-1.68, 3.41, 17.95], [-1.68, 0.53, 17.95], [-2.81, 5.92, 18.69], [-4.71, 1.97, 18.73], [-5.42, 0.0, 19.05], [-5.42, 3.94, 19.05], [-0.7, 5.92, 19.38], [-2.61, 1.97, 19.42], [-3.73, 4.48, 20.15], [-3.73, 7.36, 20.15], [-1.06, 3.41, 20.76], [-1.03, 0.55, 20.79], [-5.28, 5.91, 21.55], [-3.42, 1.96, 21.64], [-2.7, 7.89, 21.85], [-2.7, 3.95, 21.91], [-2.0, 5.91, 22.18], [-0.07, 2.01, 22.23], [-4.3, 4.57, 23.13], [-4.4, 7.4, 23.04], [-1.64, 3.3, 23.55], [-1.66, 0.3, 23.68], [-2.81, 6.11, 24.32], [-4.86, 2.02, 24.44], [-5.49, 7.88, 24.82], [-5.32, 4.01, 24.94], [-0.78, 5.79, 25.17], [-2.73, 1.84, 24.82], [-3.48, 4.82, 25.97], [-3.67, 7.76, 25.91], [-7.4, 3.81, 6.84], [-7.4, 0.14, 6.84], [-8.04, 5.92, 7.51], [-10.26, 1.97, 7.29], [-0.17, 0.12, 7.7], [-0.17, 3.83, 7.69], [-5.92, 5.92, 7.85], [-8.18, 1.98, 7.85], [-9.26, 4.49, 8.79], [-9.26, 7.35, 8.79], [-6.43, 3.44, 9.44], [-6.43, 0.51, 9.44], [-10.69, 5.92, 10.11], [-8.84, 1.97, 10.12], [-8.16, 0.02, 10.48], [-8.16, 3.92, 10.48], [-7.45, 5.92, 10.73], [-5.53, 1.97, 10.87], [-9.79, 4.48, 11.62], [-9.79, 7.35, 11.63], [-7.1, 3.41, 12.24], [-7.1, 0.53, 12.24], [-8.23, 5.92, 12.97], [-10.13, 1.97, 13.01], [0.0, 0.0, 13.34], [0.0, 3.94, 13.34], [-6.12, 5.92, 13.66], [-8.02, 1.97, 13.7], [-9.15, 4.48, 14.44], [-9.15, 7.36, 14.44], [-6.44, 3.41, 15.09], [-6.44, 0.53, 15.09], [-10.73, 5.92, 15.83], [-8.83, 1.97, 15.87], [-8.13, 0.0, 16.2], [-8.13, 3.94, 16.2], [-7.42, 5.92, 16.52], [-5.52, 1.97, 16.56], [-9.81, 4.48, 17.3], [-9.81, 7.36, 17.3], [-7.1, 3.41, 17.95], [-7.1, 0.53, 17.95], [-8.23, 5.92, 18.69], [-10.13, 1.97, 18.73], [0.0, 0.0, 19.05], [0.0, 3.94, 19.05], [-6.12, 5.92, 19.38], [-8.02, 1.97, 19.42], [-9.15, 4.48, 20.15], [-9.15, 7.36, 20.15], [-6.43, 3.42, 20.8], [-6.44, 0.52, 20.8], [-10.71, 5.89, 21.54], [-8.77, 1.96, 21.6], [-8.11, 7.87, 21.91], [-8.1, 3.95, 21.9], [-7.37, 5.92, 22.2], [-5.57, 1.97, 22.31], [-9.85, 4.37, 22.91], [-9.73, 7.23, 23.07], [-7.01, 3.55, 23.67], [-7.1, 0.53, 23.65], [-8.16, 5.88, 24.35], [-10.22, 1.87, 24.36], [-10.78, 7.79, 24.83], [-0.04, 3.89, 24.74], [-6.18, 5.98, 25.49], [-8.14, 2.11, 25.01], [-9.02, 4.26, 25.48], [-9.0, 7.23, 25.97], [-9.17, 4.78, 36.45], [-10.42, 5.91, 34.31], [-9.21, 4.82, 32.0], [-10.5, 5.89, 29.66], [-9.26, 4.51, 27.35], [-7.2, 6.93, 36.45], [-8.45, 0.17, 34.31], [-7.24, 6.97, 32.0], [-8.44, 0.1, 29.8], [-7.32, 7.05, 27.34], [-8.18, 1.91, 36.45], [-9.43, 3.04, 34.31], [-8.22, 1.95, 32.0], [-9.52, 3.12, 29.81], [-8.06, 1.93, 27.95], [-4.24, 6.21, 36.45], [-5.49, 7.35, 34.31], [-4.28, 6.25, 32.0], [-5.53, 7.37, 29.58], [-4.34, 6.25, 27.28], [-5.23, 1.19, 36.45], [-6.48, 2.33, 34.31], [-5.27, 1.23, 32.0], [-6.33, 2.31, 29.85], [-5.26, 1.39, 27.48], [-6.21, 4.06, 36.45], [-7.46, 5.19, 34.31], [-6.25, 4.1, 32.0], [-7.6, 5.28, 29.69], [-6.35, 4.06, 27.74], [-1.29, 5.5, 36.45], [-2.54, 6.63, 34.31], [-1.33, 5.54, 32.0], [-2.58, 6.57, 29.57], [-1.14, 5.49, 27.17], [-2.27, 0.48, 36.45], [-3.52, 1.61, 34.31], [-2.31, 0.52, 32.0], [-3.51, 1.65, 29.68], [-2.28, 0.43, 27.52], [-3.26, 3.35, 36.45], [-4.51, 4.48, 34.31], [-3.3, 3.38, 32.0], [-4.57, 4.6, 29.71], [-3.33, 3.53, 27.52], [-10.15, 7.65, 36.45], [-0.57, 0.89, 34.31], [-10.19, 7.69, 32.0], [-0.62, 0.9, 29.8], [-10.12, 7.72, 27.65], [-0.3, 2.63, 36.45], [-1.56, 3.76, 34.31], [-0.34, 2.67, 32.0], [-1.63, 3.87, 29.72], [-0.47, 2.57, 27.63]], "largest_force_eV_per_A": 0.064}, "run_times": ["structure search with the learned potential PET-MAD and D3 (195 atoms): 244 s on 16 vCPUs (Intel Xeon).", "r²SCAN+rVV10 potentials and edges of a bulk crystal in our DFT code (20 atoms): 13 s on 16 vCPUs (AMD EPYC).", "HSE06 band edges of a bulk crystal in our DFT code (20 atoms): 14 s on 60 vCPUs (AMD EPYC).", "r²SCAN+rVV10 relaxation of a slab in our DFT code, 3 runs (55 to 195 atoms): 65 to 1,419 s each on 16 vCPUs (AMD EPYC, Intel Xeon).", "r²SCAN+rVV10 single point of a slab in our DFT code (195 atoms): 320 s on 60 vCPUs (AMD EPYC).", "r²SCAN+rVV10 single point of a slab in our DFT code, 2 runs (55 to 140 atoms): 134 to 151 s each on 16 vCPUs (Intel Xeon)."]}